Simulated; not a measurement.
{"property": "nucleation of a metal on a surface: a small cluster, flat against heaped", "metal": "Mo", "atoms": 3, "substrate": "monolayer 1T-PtSe₂", "series": ["Mo clusters on monolayer 1T-PtSe₂, by the number of atoms", "Clusters of 3 atoms on monolayer 1T-PtSe₂, by the metal", "Clusters of 3 Mo atoms, by the substrate"], "slab": "It's one free-standing layer. Its cell has 48 atoms.", "method": "Plane-wave PAW DFT, with a dipole correction, a 2×2 k-mesh and 0.03 eV of Gaussian smearing, from which the energies are extrapolated to none. r²SCAN+rVV10 (cutoff 570 eV) chose the structures. PBEsol (420 eV) and rev-vdW-DF2 (420 eV) relaxed those again wherever they give a value, with no wider search. Each of these has its own lattice constant. In the DFT code each final energy had a search for lower electronic states with collinear spins, which doesn't try every magnetic order. There is no spin–orbit, zero-point or thermal term, and no vibrations were calculated. The free atom is in each method's lowest state, which needn't be the real atom's.", "search": "The learned potentials PET-MAD-S v1.6.0 and PET-OMat-S v1.0.0 (with D3) and a third one relaxed 370 random, grown and altered starts, and any that split or came within 4.3 Å of its periodic image was dropped. r²SCAN+rVV10 at 450 eV on a 1×1 k-mesh shifted off Γ began to relax 20 of their low structures, and went on with 7, of which 4 had the full settings. A potential also chose some of the relaxations' steps, but every structure here ends on DFT's own forces (at most 0.06 eV/Å, or 0.08 in the other relaxed methods).", "definitions": "A cluster is heaped if an atom sits on top of others, or stands over 1.2 Å above one and clearly further from the slab, so an upright one counts. Any other is called flat, and can be tilted, puckered or even three-dimensional. Either may be a saddle. One under which a bond of the slab has parted counts apart, as reacted. Reactions, alloying and defects weren't searched for. But for their difference, the energies are of the lower of flat and heaped, and a positive binding is a gain.", "known_errors": "This method missed our own marks against measurements. In r²SCAN+rVV10, dimers' binding on metals had a median error of 47% (0.09 eV; always guessing the measured median gives 34%), too strong in 6 of 14, with the right sign in 10 of 11 changes over 0.1 eV. Lone atoms' binding, nearly all on metals, had a median error of 26% (0.53 eV; always guessing the measured median gives 15%), too strong in 21 of 26, with the right sign in 48 of 62 changes over 0.1 eV. Whether the flat cluster of six is the lower gave the observed wetting in 50 of 59 pairs, and wrongly said 'wets' in 9 and 'does not wet' in 0, while guessing that metals alone are wetted gets 50. No nitride, silica or passivated face was among these. A search of twice the effort from another seed, on 25 random pairs of this sort, ended over 0.1 eV lower for 8 of 129 structures and as much higher for 1 (by at most 1.2 eV, or 11% of that one's binding against free atoms). It found 6 forms that the first hadn't, and missed 3. With a denser mesh (and a metal one layer thicker) or a wider sheet, the binding per atom of 12 clusters of four against free atoms moved by at most 0.09 eV (2%). Heaped less flat moved by at most 0.11 eV (10% of its mean size), but for one case whose new search missed the lowest heap, by 2.0 eV.", "doubts": ["Some of these results are doubtful; see the notes after them."], "note": "Its flat form's atoms differ in height by 1.6 Å, so that form isn't a level layer.", "energies_eV": {"heaped less flat, for the whole cluster (positive if flat is lower)": {"r²SCAN+rVV10": 0.61, "PBEsol": 0.54, "rev-vdW-DF2": 0.42}, "binding per atom, against lone adatoms": {"r²SCAN+rVV10": 1.25, "PBEsol": 1.52, "rev-vdW-DF2": 1.47}, "binding of the last atom, against a lone adatom": {"r²SCAN+rVV10": 2.32, "PBEsol": 2.79, "rev-vdW-DF2": 2.56}, "energy per atom over the bulk metal": {"r²SCAN+rVV10": 3.11, "PBEsol": 3.08, "rev-vdW-DF2": 2.96}, "binding per atom, against free atoms": {"r²SCAN+rVV10": 2.88, "PBEsol": 4.04, "rev-vdW-DF2": 3.8}}, "agreement_on_the_sign": {"heaped less flat, for the whole cluster (positive if flat is lower)": "all 3 methods agree", "binding per atom, against lone adatoms": "all 3 methods agree"}, "reacted_over_the_lowest_intact_in_r²SCAN+rVV10_eV": -5.68, "structures_in_r²SCAN+rVV10": {"surface_cell_ang": [[14.74, 0.0], [7.37, 12.76]], "flat": {"shape": "planar", "raised_atoms": 0, "distances_between_neighbours_ang": [2.07, 2.49, 2.5], "each_atom's_nearest_in_the_slab_ang": ["Se 2.61, Se 2.89", "Se 2.43, Se 2.56, Se 2.67, Pt 2.71", "Se 2.61"], "heights_over_the_clean_slab's_highest_atom_but_H_ang": [1.97, 1.15, 2.77], "largest_move_of_a_slab_atom_but_H_ang": 0.66, "bader_charge_e": 1.32, "atoms'_Hirshfeld_moments_muB": [0.0, 1.2, 0.2], "moment_of_the_cell_muB": 2.0, "highest_filled_and_lowest_empty_level_on_the_mesh_from_the_vacuum_eV": [-4.38, -4.16], "binding_within_the_cluster_lifted_off_and_frozen_eV": 3.96, "binding_of_that_frozen_cluster_to_the_slab_eV": 4.69, "distance_to_its_periodic_image_ang": 12.5, "atoms_from_its_middle_ang": ["Mo 0.85 0.97 0.01", "Mo 0.10 -1.27 -0.81", "Mo -0.95 0.30 0.80"], "nearest_slab_atoms_ang": ["Se -1.97 -0.23 -1.54", "Se 2.22 -0.54 -2.03", "Se 0.32 2.68 -1.88", "Se 0.39 -3.63 -2.01", "Pt 0.45 -1.61 -3.48"]}, "heaped": {"shape": "planar", "raised_atoms": 1, "distances_between_neighbours_ang": [2.07, 2.35, 2.44], "each_atom's_nearest_in_the_slab_ang": ["Se 2.66", "Se 4.11", "Se 2.47, Se 2.54, Se 2.54, Pt 2.79"], "heights_over_the_clean_slab's_highest_atom_but_H_ang": [2.93, 3.53, 1.2], "largest_move_of_a_slab_atom_but_H_ang": 0.5, "bader_charge_e": 1.07, "atoms'_Hirshfeld_moments_muB": [0.6, -0.4, -0.1], "moment_of_the_cell_muB": 0.0, "highest_filled_and_lowest_empty_level_on_the_mesh_from_the_vacuum_eV": [-4.37, -4.18], "binding_within_the_cluster_lifted_off_and_frozen_eV": 4.07, "binding_of_that_frozen_cluster_to_the_slab_eV": 3.96, "distance_to_its_periodic_image_ang": 13.1, "atoms_from_its_middle_ang": ["Mo 1.07 0.62 0.38", "Mo -0.65 -0.38 0.98", "Mo -0.42 -0.24 -1.36"], "nearest_slab_atoms_ang": ["Se 1.59 0.92 -2.21", "Se -0.56 -2.45 -2.60", "Se -2.40 0.74 -2.60", "Pt -0.71 -0.41 -4.12"]}, "reacted": {"shape": "planar", "distances_between_neighbours_ang": [2.55, 2.55, 2.74], "each_atom's_nearest_in_the_slab_ang": ["Se 2.42, Se 2.42, Pt 2.56, Se 2.63", "Se 2.43, Se 2.50, Se 2.55, Pt 2.67, Pt 2.72", "Se 2.43, Se 2.50, Se 2.55, Pt 2.67, Pt 2.72"], "heights_over_the_clean_slab's_highest_atom_but_H_ang": [0.51, -0.07, -0.07], "slab_bonds_parted": {"Pt–Se": 7}, "largest_move_of_a_slab_atom_but_H_ang": 1.79, "bader_charge_e": 3.06, "atoms'_Hirshfeld_moments_muB": [0.0, 0.0, 0.0], "moment_of_the_cell_muB": 0.0, "highest_filled_and_lowest_empty_level_on_the_mesh_from_the_vacuum_eV": [-5.02, -4.78], "distance_to_its_periodic_image_ang": 12.0, "atoms_from_its_middle_ang": ["Mo 1.20 -0.69 0.39", "Mo -1.28 -0.84 -0.19", "Mo 0.09 1.53 -0.19"], "nearest_slab_atoms_ang": ["Se 1.64 1.32 1.67", "Se -0.32 -2.08 1.67", "Se -2.31 1.33 0.50", "Se -2.00 -0.86 -2.63", "Se -0.26 2.16 -2.64", "Pt 0.55 -0.32 -2.06", "Se 3.38 -1.96 -0.35", "Pt 1.57 3.37 -1.54", "Pt -2.14 -3.05 -1.53", "Se -0.22 4.37 -0.04", "Se -3.90 -2.00 -0.04", "Pt -2.13 3.33 -1.30", "Pt -3.95 0.18 -1.30", "Pt 3.40 0.08 -1.83", "Pt 1.63 -2.99 -1.83"]}}, "lone_adatom": {"binding_against_the_free_atom_eV": {"r²SCAN+rVV10": 1.63, "PBEsol": 2.51, "rev-vdW-DF2": 2.32}, "in_r²SCAN+rVV10": {"each_atom's_nearest_in_the_slab_ang": ["Se 2.58, Se 2.58, Se 2.58, Pt 2.91"], "heights_over_the_clean_slab's_highest_atom_but_H_ang": [1.51], "largest_move_of_a_slab_atom_but_H_ang": 0.08, "bader_charge_e": 0.76, "atoms'_Hirshfeld_moments_muB": [3.8], "moment_of_the_cell_muB": 4.5, "work_function_eV": 4.24}}, "free_atom's_unpaired_electrons": {"r²SCAN+rVV10": 6.0, "PBEsol": 6.0, "rev-vdW-DF2": 6.0, "HSE06+D3(BJ)": 6.0}, "bulk_metal_cohesive_energy_eV": {"r²SCAN+rVV10": 5.99, "PBEsol": 7.12, "rev-vdW-DF2": 6.76}, "clean_slab_in_r²SCAN+rVV10": {"band_edges_from_the_vacuum_on_a_3x3_mesh_through_Gamma_eV": [-5.95, -4.36]}, "other_runs": "Those of the lone adatom, the clean slab and the other references are in this pair's record of two atoms, and each smaller cluster's in its own.", "notes_on_the_results": {"doubts": ["With 1, 2 and 3 Mo a reacted structure lies lower in r²SCAN+rVV10, so the intact ones that the energies use are only metastable.", "1 of the promising structures' relaxations didn't converge, and could have ended lower.", "The program questioned the state or energy of the lone adatom in PBEsol (reoriented_spins) and the lone adatom in HSE06+D3(BJ) (excitonic_instability)."]}, "run_times": ["relaxations with a learned potential, and not DFT, 4 runs (51 atoms): 1 to 19 s each on one shared H100.", "search for a cluster's structures on the learned potential PET-MAD-S v1.6.0 (51 atoms): 420 s on 8 vCPUs (AMD EPYC).", "search for a cluster's structures on the learned potential PET-OMat-S v1.0.0 (51 atoms): 624 s on 8 vCPUs (AMD EPYC).", "r²SCAN+rVV10 points of a first look at a cluster, in the DFT code, 13 runs (51 atoms): 295 to 2,913 s each on 8 vCPUs (AMD EPYC, Intel Xeon).", "r²SCAN+rVV10 points of a first look at a cluster (first steps chosen on PET-MAD-S v1.6.0, corrected to them), in the DFT code, 4 runs (51 atoms): 624 to 782 s each on 8 vCPUs (Intel Xeon).", "r²SCAN+rVV10 points of a first look at a cluster (first steps chosen on PET-OMat-S v1.0.0, corrected to them), in the DFT code, 3 runs (51 atoms): 396 to 1,293 s each on 8 vCPUs (AMD EPYC, Intel Xeon).", "r²SCAN+rVV10 points that relax a cluster (first steps chosen on PET-MAD-S v1.6.0, corrected to them), in the DFT code, 2 runs (51 atoms): 179 to 1,110 s each on 8 vCPUs (AMD EPYC).", "r²SCAN+rVV10 points that relax a cluster, in the DFT code, 2 runs (51 atoms): 404 to 1,048 s each on 8 vCPUs (AMD EPYC, Intel Xeon).", "r²SCAN+rVV10 points that relax a cluster (first steps chosen on PET-OMat-S v1.0.0, corrected to them), in the DFT code, 3 runs (51 atoms): 71 to 2,004 s each on 8 vCPUs (AMD EPYC, AMD EPYC 9755, Intel Xeon).", "r²SCAN+rVV10 points that relax a cluster, with the search for lower states, in the DFT code, 4 runs (51 atoms): 788 to 1,376 s each on 16 vCPUs (AMD EPYC, Intel Xeon 6975P-C).", "r²SCAN+rVV10 points that relax a cluster, with the search for lower states (first steps chosen on PET-MAD-S v1.6.0, corrected to them), in the DFT code (51 atoms): 5,093 s on 16 vCPUs (AMD EPYC 9755).", "r²SCAN+rVV10 points that relax a cluster, with the search for lower states (first steps chosen on PET-OMat-S v1.0.0, corrected to them), in the DFT code (51 atoms): 535 s on 16 vCPUs (AMD EPYC).", "PBEsol points that relax a cluster, with the search for lower states, in the DFT code, 2 runs (51 atoms): 276 to 568 s each on 16 vCPUs (AMD EPYC, Intel Xeon).", "rev-vdW-DF2 points that relax a cluster, with the search for lower states, in the DFT code, 2 runs (51 atoms): 368 to 473 s each on 16 vCPUs (AMD EPYC).", "r²SCAN+rVV10 single points of a cluster lifted off its slab, with the search for lower states, in the DFT code, 2 runs (3 atoms): 160 to 178 s each on 8 vCPUs (AMD EPYC 9755)."]}